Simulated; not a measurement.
{"formula": "Sr3Ga2(SeO3)6", "space_group": "R-3c", "property": "orbital make-up of the electronic states", "method": {"name": "r²SCAN, with Löwdin's projections of the states", "program": "our DFT code", "known_error": "In our tests on 61 crystals, our DFT code and VASP agreed within 0.05 eV on a centre and 1 point on a share nine times in ten, but another choice of orbitals often changes a share by 10 to 60% of itself, and typically moves a centre by 0.1 eV, or by 0.3 for an early metal's d and 0.7 for a metal's p."}, "notes": ["Our DFT code projects the states on free atoms' orbitals, made orthogonal by Löwdin's method, and our own script averages over energy, so counts and shares are approximate.", "A shell's centre is the mean energy of the middle 80% of its filled states, over all its element's atoms, and its marks are the means around their 10% and 90% points. Its count includes its share of the bonds, so a formally empty shell has one too.", "What a shell has below the lowest energy that is counted, as in the 2s bands of N, O and F, is left out, so its count can be short.", "Energies are from the valence-band top, and states are counted down to −12 eV, or −17 for Ga 4s. A shell may have gaps between its marks, so its centre is a mean and needn't be a level. Weight in a distant band can pull a mark far out, and the centre too.", "The shares of the highest filled and the lowest empty state are means over any states that are degenerate with them. Those within 0.3 eV can differ, since a flatter band nearby can outweigh that state.", "The rest of the states lies in shells that aren't named, such as most elements' outer s, or in no orbital, as between the atoms. Most metals' empty p shells aren't projected on, so their neighbours' counts and shares take in part of that weight.", "The empty d shell of Sr is projected on for the shares, and not for the counts.", "The d shell of Sr is wide enough to take in part of the neighbours' states, so its weight in the filled states can be too high.", "These states are calculated without spin–orbit coupling, which would split Se 4p.", "The remaining notes are on the crystal's structure and ground state.", "The gap in r²SCAN is typically 20 to 30% too narrow, by our tests."], "values": {"filled_shells": {"Ga 4s": {"electrons_per_atom": 0.5, "centre_eV": -6.72, "lower_mark_eV": -10.7, "upper_mark_eV": -3.3}, "Ga 4p": {"electrons_per_atom": 0.8, "centre_eV": -4.63, "lower_mark_eV": -8.2, "upper_mark_eV": -1.8}, "Se 4p": {"electrons_per_atom": 2.1, "centre_eV": -4.69, "lower_mark_eV": -6.7, "upper_mark_eV": -1.2}, "O 2p": {"electrons_per_atom": 4.9, "centre_eV": -2.51, "lower_mark_eV": -6.0, "upper_mark_eV": -0.6}}, "shares_within_0.3_eV_of_the_valence_band_top_percent": {"O 2p": 78, "Se 4p": 10, "Sr 4d": 1, "the rest": 10}, "shares_within_0.3_eV_of_the_conduction_band_bottom_percent": {"Se 4p": 45, "O 2p": 22, "Sr 4d": 6, "Ga 4s": 6, "the rest": 20}, "shares_of_the_highest_filled_state_percent": {"O 2p": 78, "Se 4p": 11, "Sr 4d": 1, "the rest": 10}, "shares_of_the_lowest_empty_state_percent": {"Se 4p": 45, "O 2p": 21, "Sr 4d": 9, "Ga 4s": 4, "the rest": 20}}, "structure": {"cell": {"a": 8.781, "c": 38.931}, "sites": [["Sr", "18e", 0.4131, 0, 0.25], ["Ga", "6a", 0, 0, 0.25], ["Ga", "6b", 0, 0, 0], ["Se", "36f", 0.0007, 0.2833, 0.6953], ["O", "36f", 0.0335, 0.1918, 0.0313], ["O", "36f", 0.0607, 0.2376, 0.3874], ["O", "36f", 0.0939, 0.2114, 0.2199]], "relaxed_in": "r²SCAN", "starting_structure": "a guess, made by putting other elements into another crystal's structure, and relaxing or resizing it with learned potentials"}, "ground_state": {"method": "r²SCAN", "program": "our DFT code", "energy_above_hull_meV_per_atom": 0, "magnetic_order": "none"}, "run_times": {"this_property": ["Our DFT code, r²SCAN single point with density of states, 2 runs (58 atoms, 4×4×4 k-mesh, 8×8×8 k-mesh for the density of states): 3.2 to 3.5 min each on 16 vCPUs (AMD EPYC).", "Of these, the runs added for the analysis of the shells (methods run: r²SCAN) used 56 vCPU-minutes.", "Of these, the runs added for the analysis of the band edges (methods run: r²SCAN) used 51 vCPU-minutes.", "A calculation may also rest on runs that weren't added for it."]}}